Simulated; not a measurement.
{"series": "Adsorption of the compounds M(NMe2)4 on a free monolayer of h-BN", "what_changes": "the central atom M", "about": "These values are gathered from the members' own records, and the series may have further members that aren't given here. A pair of members is compared in the methods that have both. The methods disagree on it if two put it in opposite orders, each by more than any stated margin, and it's otherwise too close to tell if one is within that margin. Signs are counted likewise. A percentage is null where the mean size is within the margin. Agreement between methods doesn't show that they're right.", "quantities": [{"quantity": "adsorption energy, in eV", "methods_and_checks": ["Plane-wave PAW DFT, with one adsorbate in a periodic slab's cell. A learned potential proposed the poses, r²SCAN+rVV10 relaxed the best, and the other functionals took its lowest structure, which they relaxed again on metals and left as it was elsewhere, so another form may be lower in them. Each value is for the lowest structure found in which the adsorbate stays whole, counted from the clean slab and the free adsorbate, and is negative for binding. A member that reacted in every start, or in effect in its lowest structure, is missing. Reactions weren't searched for and no barrier was calculated, so a member with no remark on a lower product may be only metastable too. Members can also differ in their cell, as each one's coverage shows, and unlike surfaces in their slab's thickness and in how fully they're ended."], "members": [{"member": "Ti(NMe2)4", "note": "0.7 per nm²; no bond to the surface; its class is unchecked against measurements", "r²SCAN+rVV10": -0.62, "rev-vdW-DF2": -0.57, "RPBE-D3": -0.61, "HSE06-D3": -0.68, "ωB97M-V": -0.74}, {"member": "Zr(NMe2)4", "note": "0.7 per nm²; no bond to the surface; its class is unchecked against measurements", "r²SCAN+rVV10": -0.7, "rev-vdW-DF2": -0.61, "RPBE-D3": -0.65, "HSE06-D3": -0.74, "ωB97M-V": -0.84}, {"member": "Sn(NMe2)4", "note": "0.7 per nm²; no bond to the surface; its class is unchecked against measurements", "r²SCAN+rVV10": -0.65, "rev-vdW-DF2": -0.61, "RPBE-D3": -0.62, "HSE06-D3": -0.71, "ωB97M-V": -0.8}, {"member": "Hf(NMe2)4", "note": "0.7 per nm²; no bond to the surface; its class is unchecked against measurements", "r²SCAN+rVV10": -0.65, "rev-vdW-DF2": -0.58, "RPBE-D3": -0.63, "HSE06-D3": -0.71, "ωB97M-V": -0.78}], "agreement": {"margin": 0.05, "all methods": {"on_each_member's_sign": {"agree": 4, "disagree": 0}, "on_each_pair's_order": {"agree": 0, "disagree": 0, "too_close_to_tell": 6}}, "rev-vdW-DF2 against r²SCAN+rVV10": {"on_each_member's_sign": {"agree": 4, "disagree": 0}, "on_each_pair's_order": {"agree": 0, "disagree": 0, "too_close_to_tell": 6}, "mean_difference": 0.0625, "mean_absolute_difference_as_percent_of_the_mean_size": 9.5, "mean_absolute_difference_in_changes_between_members_as_percent_of_their_mean_size": null}, "RPBE-D3 against r²SCAN+rVV10": {"on_each_member's_sign": {"agree": 4, "disagree": 0}, "on_each_pair's_order": {"agree": 0, "disagree": 0, "too_close_to_tell": 6}, "mean_difference": 0.0275, "mean_absolute_difference_as_percent_of_the_mean_size": 4.2, "mean_absolute_difference_in_changes_between_members_as_percent_of_their_mean_size": null}, "HSE06-D3 against r²SCAN+rVV10": {"on_each_member's_sign": {"agree": 4, "disagree": 0}, "on_each_pair's_order": {"agree": 1, "disagree": 0, "too_close_to_tell": 5}, "mean_difference": -0.055, "mean_absolute_difference_as_percent_of_the_mean_size": 8.4, "mean_absolute_difference_in_changes_between_members_as_percent_of_their_mean_size": null}, "ωB97M-V against r²SCAN+rVV10": {"on_each_member's_sign": {"agree": 4, "disagree": 0}, "on_each_pair's_order": {"agree": 1, "disagree": 0, "too_close_to_tell": 5}, "mean_difference": -0.135, "mean_absolute_difference_as_percent_of_the_mean_size": 20.6, "mean_absolute_difference_in_changes_between_members_as_percent_of_their_mean_size": null}}}]}